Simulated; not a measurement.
{"property": "nucleation of a metal on a surface: a small cluster, flat against heaped", "metal": "Ti", "atoms": 4, "substrate": "a free monolayer of MoS₂, with one top S in 16 missing", "series": ["Ti clusters on a free monolayer of MoS₂, with one top S in 16 missing, by the number of atoms", "Clusters of 4 atoms on a free monolayer of MoS₂, with one top S in 16 missing, by the metal", "Clusters of 4 Ti atoms, by the substrate"], "slab": "The sheet has the bulk crystal's lattice, and one atom is held so that it can't drift. Its cell has 47 atoms.", "method": "Plane-wave PAW DFT, with a dipole correction, a 2×2 k-mesh and 0.03 eV of Gaussian smearing, from which the energies are extrapolated to none. r²SCAN+rVV10 (cutoff 450 eV) chose the structures. PBEsol (420 eV) and rev-vdW-DF2 (420 eV) relaxed those again wherever they give a value, with no wider search. All are on r²SCAN+rVV10's lattice. HSE06+D3(BJ) (420 eV) gives single points on r²SCAN+rVV10's structures. In the DFT code each final energy had a search for lower electronic states with collinear spins, which doesn't try every magnetic order. There is no spin–orbit, zero-point or thermal term, and no vibrations were calculated. The free atom is in each method's lowest state, which needn't be the real atom's.", "search": "The learned potentials PET-MAD-S v1.6.0 and PET-OMat-S v1.0.0 (with D3) and a third one relaxed 450 random, grown and altered starts, and any that split or came within 4.3 Å of its periodic image was dropped. r²SCAN+rVV10 at 450 eV on a 1×1 k-mesh shifted off Γ began to relax 21 of their low structures, and went on with 6, of which 3 had the full settings. A potential also chose some of the relaxations' steps, but every structure here ends on DFT's own forces (at most 0.06 eV/Å, or 0.08 in the other relaxed methods).", "definitions": "A cluster is heaped if an atom sits on top of others, or stands over 1.2 Å above one and clearly further from the slab, so an upright one counts. Any other is called flat, and can be tilted, puckered or even three-dimensional. Either may be a saddle. One under which a bond of the slab has parted counts apart, as reacted. Reactions, alloying and defects weren't searched for. But for their difference, the energies are of the lower of flat and heaped, and a positive binding is a gain.", "known_errors": "This method missed our own marks against measurements. In r²SCAN+rVV10, dimers' binding on metals had a median error of 47% (0.09 eV; always guessing the measured median gives 34%), too strong in 6 of 14, with the right sign in 10 of 11 changes over 0.1 eV. Lone atoms' binding, nearly all on metals, had a median error of 26% (0.53 eV; always guessing the measured median gives 15%), too strong in 21 of 26, with the right sign in 48 of 62 changes over 0.1 eV. Whether the flat cluster of six is the lower gave the observed wetting in 50 of 59 pairs, and wrongly said 'wets' in 9 and 'does not wet' in 0, while guessing that metals alone are wetted gets 50. No nitride, silica or passivated face was among these. A search of twice the effort from another seed, on 25 random pairs of this sort, ended over 0.1 eV lower for 8 of 129 structures and as much higher for 1 (by at most 1.2 eV, or 11% of that one's binding against free atoms). It found 6 forms that the first hadn't, and missed 3. With a denser mesh (and a metal one layer thicker) or a wider sheet, the binding per atom of 12 clusters of four against free atoms moved by at most 0.09 eV (2%). Heaped less flat moved by at most 0.11 eV (10% of its mean size), but for one case whose new search missed the lowest heap, by 2.0 eV.", "doubts": ["The lone adatom sits in the cell's one vacancy, so a binding against lone adatoms or smaller clusters sets one cluster on one vacancy against parts that each have their own. It's far weaker than the binding of an atom that arrives over the perfect sheet, and a negative value doesn't mean that the atoms repel.", "Some of these results are doubtful; see the notes after them."], "note": "Its flat form's atoms differ in height by 1.1 Å, so that form isn't a level layer.", "energies_eV": {"heaped less flat, for the whole cluster (positive if flat is lower)": {"r²SCAN+rVV10": 0.98, "PBEsol": 1.22, "rev-vdW-DF2": 0.96, "HSE06+D3(BJ)": 1.05}, "binding per atom, against lone adatoms": {"r²SCAN+rVV10": -1.27, "PBEsol": -1.13, "rev-vdW-DF2": -1.19, "HSE06+D3(BJ)": -1.55}, "binding of the last atom, against a lone adatom": {"r²SCAN+rVV10": -1.22, "PBEsol": -0.64, "rev-vdW-DF2": -0.79}, "energy per atom over the bulk metal": {"r²SCAN+rVV10": 0.98, "PBEsol": 1.01, "rev-vdW-DF2": 1.02}, "binding per atom, against free atoms": {"r²SCAN+rVV10": 3.9, "PBEsol": 4.82, "rev-vdW-DF2": 4.37, "HSE06+D3(BJ)": 3.86}, "binding against two clusters, of 2 and 2 atoms": {"r²SCAN+rVV10": -0.77, "PBEsol": -0.1, "rev-vdW-DF2": -0.4, "HSE06+D3(BJ)": -1.61}}, "agreement_on_the_sign": {"heaped less flat, for the whole cluster (positive if flat is lower)": "all 4 methods agree", "binding per atom, against lone adatoms": "all 4 methods agree"}, "reacted_over_the_lowest_intact_in_r²SCAN+rVV10_eV": -3.49, "structures_in_r²SCAN+rVV10": {"surface_cell_ang": [[12.69, 0.0], [-6.35, 10.99]], "flat": {"shape": "planar", "raised_atoms": 0, "distances_between_neighbours_ang": [2.47, 2.47, 2.66, 2.82, 2.82], "each_atom's_nearest_in_the_slab_ang": ["S 2.58, S 2.58, Mo 2.59", "S 2.34, S 2.34, S 2.49", "S 2.29, S 2.55", "S 2.29, S 2.55"], "heights_over_the_clean_slab's_highest_atom_but_H_ang": [0.41, 1.47, 1.5, 1.5], "largest_move_of_a_slab_atom_but_H_ang": 0.28, "bader_charge_e": 2.99, "atoms'_Hirshfeld_moments_muB": [1.0, -1.1, 0.9, 0.9], "moment_of_the_cell_muB": 2.0, "highest_filled_and_lowest_empty_level_on_the_mesh_from_the_vacuum_eV": [-3.89, -3.53], "binding_within_the_cluster_lifted_off_and_frozen_eV": 5.77, "binding_of_that_frozen_cluster_to_the_slab_eV": 9.83, "distance_to_its_periodic_image_ang": 9.3, "atoms_from_its_middle_ang": ["Ti 0.00 -1.95 -0.81", "Ti 0.00 2.31 0.25", "Ti 1.33 -0.18 0.28", "Ti -1.33 -0.18 0.28"], "nearest_slab_atoms_ang": ["S -1.67 1.54 -1.20", "S 1.67 1.54 -1.20", "S 0.00 4.28 -1.27", "S -3.07 -1.26 -1.24", "S 3.07 -1.25 -1.24", "S 1.53 -3.95 -1.37", "S -1.53 -3.95 -1.37", "Mo 0.00 -3.16 -3.09", "Mo 1.52 -0.35 -2.83", "Mo -1.52 -0.35 -2.83", "Mo 0.00 2.43 -2.84"]}, "heaped": {"shape": "three-dimensional", "raised_atoms": 1, "distances_between_neighbours_ang": [2.52, 2.55, 2.55, 2.6, 2.61, 2.85], "each_atom's_nearest_in_the_slab_ang": ["S 4.17", "S 2.40, S 2.51", "S 2.40, S 2.52", "S 2.50, S 2.51, Mo 2.61"], "heights_over_the_clean_slab's_highest_atom_but_H_ang": [3.16, 1.71, 1.71, 0.64], "largest_move_of_a_slab_atom_but_H_ang": 0.24, "bader_charge_e": 2.18, "atoms'_Hirshfeld_moments_muB": [1.3, 1.0, 1.1, 0.4], "moment_of_the_cell_muB": 4.0, "highest_filled_and_lowest_empty_level_on_the_mesh_from_the_vacuum_eV": [-3.9, -3.38], "binding_within_the_cluster_lifted_off_and_frozen_eV": 6.74, "binding_of_that_frozen_cluster_to_the_slab_eV": 7.88, "distance_to_its_periodic_image_ang": 9.8, "atoms_from_its_middle_ang": ["Ti 0.58 0.31 1.35", "Ti -1.45 0.81 -0.09", "Ti -0.03 -1.66 -0.09", "Ti 0.90 0.53 -1.17"], "nearest_slab_atoms_ang": ["S -3.01 0.04 -1.76", "S -1.47 -2.63 -1.76", "S 1.77 2.79 -1.81", "S 3.30 0.13 -1.81", "S -1.35 2.78 -1.66", "S 1.73 -2.56 -1.66", "Mo 1.84 1.06 -3.54", "Mo -1.37 1.00 -3.26", "Mo 0.18 -1.69 -3.26"]}, "reacted": {"shape": "planar", "distances_between_neighbours_ang": [2.8, 3.33, 3.51], "each_atom's_nearest_in_the_slab_ang": ["S 2.33, S 2.34, S 2.46", "S 2.32, S 2.50, S 2.59", "S 2.28, S 2.60", "S 2.41, S 2.42, S 2.57, Mo 2.58, Mo 2.73"], "heights_over_the_clean_slab's_highest_atom_but_H_ang": [1.63, 0.71, 0.51, 0.51], "slab_bonds_parted": {"Mo–S": 6}, "largest_move_of_a_slab_atom_but_H_ang": 2.81, "bader_charge_e": 5.37, "atoms'_Hirshfeld_moments_muB": [1.5, -0.1, 0.4, 0.2], "moment_of_the_cell_muB": 2.0, "highest_filled_and_lowest_empty_level_on_the_mesh_from_the_vacuum_eV": [-4.61, -4.34], "distance_to_its_periodic_image_ang": 6.2, "atoms_from_its_middle_ang": ["Ti -2.42 -1.46 0.79", "Ti 0.41 0.71 -0.13", "Ti 2.21 3.50 -0.33", "Ti -0.20 -2.74 -0.33"], "nearest_slab_atoms_ang": ["S 1.67 2.02 1.32", "S -0.21 -1.13 1.45", "S -2.40 0.28 -0.78", "S 2.17 -2.48 -0.70", "S -4.03 -2.59 -0.68", "S 0.56 -5.18 -0.65", "Mo 0.71 -1.53 -2.42", "S -0.83 2.88 -0.78", "S 0.69 5.57 -0.71", "S 3.77 5.61 -0.74", "Mo 3.80 3.86 -2.44", "Mo 0.61 3.83 -2.44", "Mo -0.91 1.19 -2.47", "Mo -0.98 -4.41 -2.36", "Mo 2.11 1.19 -2.38", "Mo -2.42 -1.65 -2.21", "S 5.25 2.95 -0.74", "S 3.63 0.27 -0.75"]}}, "states_in_HSE06+D3(BJ)": {"flat": {"moment_of_the_cell_muB": 2.0, "highest_filled_and_lowest_empty_level_on_the_mesh_from_the_vacuum_eV": [-3.92, -3.18]}, "heaped": {"moment_of_the_cell_muB": 6.0, "highest_filled_and_lowest_empty_level_on_the_mesh_from_the_vacuum_eV": [-3.94, -2.9]}, "clean slab": {"band_edges_from_the_vacuum_on_a_3x3_mesh_through_Gamma_eV": [-6.25, -4.62]}, "D3's_part_of_heaped_less_flat_which_can_jump_with_coordination_eV": 0.29}, "lone_adatom": {"binding_against_the_free_atom_eV": {"r²SCAN+rVV10": 5.17, "PBEsol": 5.94, "rev-vdW-DF2": 5.55, "HSE06+D3(BJ)": 5.42}, "in_r²SCAN+rVV10": {"each_atom's_nearest_in_the_slab_ang": ["Mo 2.54, Mo 2.54, S 2.65, S 2.65, Mo 2.86"], "heights_over_the_clean_slab's_highest_atom_but_H_ang": [0.22], "largest_move_of_a_slab_atom_but_H_ang": 0.19, "bader_charge_e": 1.2, "atoms'_Hirshfeld_moments_muB": [0.0], "moment_of_the_cell_muB": 0.0, "highest_filled_and_lowest_empty_level_on_the_mesh_from_the_vacuum_eV": [-5.27, -3.99]}}, "free_atom's_unpaired_electrons": {"r²SCAN+rVV10": 4.0, "PBEsol": 4.0, "rev-vdW-DF2": 3.5, "HSE06+D3(BJ)": 2.0}, "bulk_metal_cohesive_energy_eV": {"r²SCAN+rVV10": 4.87, "PBEsol": 5.82, "rev-vdW-DF2": 5.38}, "clean_slab_in_r²SCAN+rVV10": {"band_edges_from_the_vacuum_on_a_3x3_mesh_through_Gamma_eV": [-6.02, -4.85]}, "other_runs": "Those of the lone adatom, the clean slab and the other references are in this pair's record of two atoms, and each smaller cluster's in its own.", "notes_on_the_results": {"doubts": ["With 2 and 4 Ti a reacted structure lies lower in r²SCAN+rVV10, so the intact ones that the energies use are only metastable.", "The program questioned the state or energy of the flat cluster of 3 in r²SCAN+rVV10 (unconfirmed_state) and the flat cluster in HSE06+D3(BJ) (unconfirmed_state)."]}, "run_times": ["relaxations with a learned potential, and not DFT, 5 runs (51 atoms): 1 to 22 s each on one shared H100.", "search for a cluster's structures on the learned potential PET-MAD-S v1.6.0 (51 atoms): 168 s on 8 vCPUs (Intel Xeon).", "search for a cluster's structures on the learned potential PET-OMat-S v1.0.0 (51 atoms): 182 s on 8 vCPUs (AMD EPYC).", "r²SCAN+rVV10 points of a first look at a cluster, in the DFT code, 12 runs (51 atoms): 88 to 526 s each on 8 vCPUs (AMD EPYC, AMD EPYC 9755, Intel Xeon).", "r²SCAN+rVV10 points of a first look at a cluster (first steps chosen on PET-OMat-S v1.0.0, corrected to them), in the DFT code, 6 runs (51 atoms): 107 to 302 s each on 8 vCPUs (AMD EPYC, Intel Xeon).", "r²SCAN+rVV10 points of a first look at a cluster (first steps chosen on PET-MAD-S v1.6.0, corrected to them), in the DFT code, 3 runs (51 atoms): 76 to 140 s each on 8 vCPUs (AMD EPYC).", "r²SCAN+rVV10 points that relax a cluster (first steps chosen on PET-OMat-S v1.0.0, corrected to them), in the DFT code (51 atoms): 135 s on 8 vCPUs (AMD EPYC).", "r²SCAN+rVV10 points that relax a cluster, in the DFT code, 4 runs (51 atoms): 231 to 716 s each on 8 vCPUs (Intel Xeon).", "r²SCAN+rVV10 points that relax a cluster (first steps chosen on PET-MAD-S v1.6.0, corrected to them), in the DFT code (51 atoms): 210 s on 8 vCPUs (Intel Xeon).", "r²SCAN+rVV10 points that relax a cluster, with the search for lower states (first steps chosen on PET-OMat-S v1.0.0, corrected to them), in the DFT code (51 atoms): 1,033 s on 16 vCPUs (AMD EPYC).", "r²SCAN+rVV10 points that relax a cluster, with the search for lower states, in the DFT code, 2 runs (51 atoms): 591 to 668 s each on 16 vCPUs (AMD EPYC, Intel Xeon).", "PBEsol points that relax a cluster, with the search for lower states (first steps chosen on PET-OMat-S v1.0.0, corrected to them), in the DFT code (51 atoms): 203 s on 16 vCPUs (AMD EPYC).", "rev-vdW-DF2 points that relax a cluster, with the search for lower states (first steps chosen on PET-OMat-S v1.0.0, corrected to them), in the DFT code (51 atoms): 517 s on 16 vCPUs (AMD EPYC 9755).", "HSE06+D3(BJ) single point of a cluster on its slab, with the search for lower states, in the DFT code, 2 runs (51 atoms): 3,024 to 3,317 s each on 32 vCPUs (Intel Xeon).", "r²SCAN+rVV10 single points of a cluster lifted off its slab, with the search for lower states, in the DFT code, 2 runs (4 atoms): 354 to 844 s each on 8 vCPUs (AMD EPYC).", "PBEsol points that relax a cluster, with the search for lower states, in the DFT code (51 atoms): 365 s on 16 vCPUs (Intel Xeon).", "rev-vdW-DF2 points that relax a cluster, with the search for lower states, in the DFT code (51 atoms): 231 s on 16 vCPUs (AMD EPYC)."]}